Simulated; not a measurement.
{"film": "amorphous In–Nb oxide (In:Nb = 5:1)", "defect": "an oxygen vacancy", "series": "Oxygen vacancies in amorphous In–Nb oxide (In:Nb = 5:1), from site to site", "method": "Plane-wave PAW DFT in our DFT code, at the one k-point (¼, ¼, ¼) and at the film's own fixed lattice. r²SCAN found the structures, with the middle of a smooth cutoff at 330 eV in the searches and then at 540 eV. HSE06, DD-PBE0 and HISS are single points at those structures, at 510 eV. DD-PBE0 has 1/ε∞ = 0.242 of exact exchange, by the film's calculated ε∞, and HISS is a double range-separated hybrid. An even number of electrons was relaxed without spin, and then tested for a lower magnetic state in r²SCAN, but in the hybrids' single points only at saddles with a narrow gap, and where Nb has about a fifth or more of r²SCAN's highest filled level. \"HSE06, relaxed\" is no single point, but has each structure converged again in HSE06. At each charge DFT relaxed starting structures about the site, and for a full shell that stayed there a learned potential proposed more. The lowest form at the site was taken, which needn't be the lowest in the cell. Where hops were searched, it then settled, step by step, into any lower minimum that it reaches with its electrons kept, either over less than 0.2 eV or, if that minimum is no hop away, by a way no higher than its lowest hop. Values are for the settled form unless they say otherwise. No search was made for single electrons on one or two Nb ions, which r²SCAN may not hold. A vacancy lies at that O site of the perfect film which is left over when all O are matched to those by the least movement, so it can move while trapped electrons stay on some of the same metals. An ionised one often settles at another site, and its main level then includes that move. Annealing, which wasn't done, would let an ionised one find lower sites and the glass close up further about it, and so raise its levels. Where no other start held two electrons, some moved metals or an O by 1 to 3 Å to make room for them, and how fast such a form arises is unknown. A hop moves an O or H by over 1.5 Å to another site, or changes what an H is bonded to. It keeps any trapped electrons at every minimum and saddle on its way, and in r²SCAN has a barrier back of at least 0.15 eV. Its barrier is r²SCAN's highest saddle over the start, with no zero-point energy or correction for images. Where it has several, those within 0.1 eV of that one were tested too, and some lower ones, as where its prefactor is large. Its rate adds the waiting time over any of them that lengthens the wait by a quarter or more in some method. An untested one may still be the slowest. A rate is along that one way, and counts no time in any minimum but the start. A hop's end may fall further. A single hop may be undone, so these aren't the activation energies of diffusion. Climbing-image nudged elastic bands (NEBs) ran towards the likeliest neighbouring minima. A saddle was sought at each hump, and any that converged was relaxed down both sides, until saddles, or NEBs with no hump, joined the two ends, or a few rounds had run. The lowest hops found are given, with each sort of end in turn. Rates are from harmonic transition-state theory with quantum modes and no thermal expansion, times Skodje and Truhlar's tunnelling factor for a parabolic barrier. A prefactor is one saddle's rate divided by exp(−barrier/kT), so it includes the zero-point energy, which the barrier leaves out. Every method's rate has r²SCAN's prefactor, in which any other mode within 15 cm⁻¹ of zero counts as 15. The modes are the whole cell's, at the lower cutoff. Structures and charges are r²SCAN's. A metal counts as bonded to O and to H within 2.65 and 2.45 Å for In and 2.65 and 2.35 Å for Nb. A bond to O is broken or made if it passes that by 0.15 Å on both sides. Coordinates are in Å from the O, the vacant site, the H or the middle of two H.", "film's_making": "The film is modelled by 6 cubic and periodic cells of 160 atoms, with no surface and no hydrogen of their own. They're fully oxidised (In at +3, Nb at +5), so no cation dopes them, and they have no carriers. A learned potential cooled each from a melt, at 30 K/ps from 1,900 to 700 K, at no pressure. Its cations began mixed at random, and cells so small can't show whether they would separate. r²SCAN relaxed the cells to zero pressure, though a cube keeps a shear stress, mostly of 1 to 2 GPa, and aged them: it put a vacancy (neutral, and +2) or a proton at each O, or a hydride beside each metal atom, relaxed, undid that and relaxed again, and kept forms that were over 0.04 eV lower with no O–O or metal–metal bond. A wider search can still find lower ones. A sputtered or ALD film isn't made so, and its structure may differ.", "known_errors": "A random sample of defects was repeated, across some tens of amorphous oxides of In or Sn with various other cations. At the same structures, 55 r²SCAN barriers differed in VASP by 0.04 eV (root mean square; 5% of their mean). Against the RPA at the same structures, 227 barriers differed by 14% of their mean in r²SCAN, 8% in HSE06, 7% in DD-PBE0 and 18% in HISS (root mean squares). On average r²SCAN's were 7% lower, and HISS's 7% higher. The following tests are of the same methods in amorphous In–Ga–Zn oxides, and not in this film. At 34 sites r²SCAN's search was repeated with twice the effort and another seed. Of their 50 lowest barriers, 37 stayed within 0.05 eV. The rest moved by a median of 24%, and three several-fold, mostly as the defect began in another form. At the full cutoff and with opposite finite differences, 12 hops' r²SCAN prefactors moved by 0.08 of a decade (root mean square; 20%), but the harmonic approximation itself wasn't tested. Converged again in cells eight times as large, in r²SCAN at the lower cutoff, 61 barriers moved by 0.10 eV (root mean square; 12% of their mean), and most where the defect rearranges the film widely. Nine more had saddles whose filled level lay over r²SCAN's conduction edge or within 0.3 eV of it, and at least four of those ionised. Even with their electrons kept at the defect, the nine fell by 25% on average (17% in HSE06 at those structures), and two by over 75%. ", "lab_check": "Nothing that this method gives for defects in this film has been checked against measurements. Against six measured amorphous oxides with Sn or Mg, HSE06's gaps were on average 31% too narrow, and HISS's and DD-PBE0's 12 and 15% off (root mean squares). What follows is of the same method in oxides of In, Ga and Zn alone. We found no measured barrier or rate that is known to be this defect's, so these values are unchecked. Models of films' anneals and transistors' drift that were built on like calculations have missed their tests against measurements.", "cell": {"atoms": "In50 Nb10 O100", "side_Å": 12.79, "film's_density_g/cm³": 6.45}, "site": "cell 5, site 90 (In4), an O that was chosen at random, apart from its cell's others", "charges": [{"charge": "+2", "start": {"vacant_O_site_in_the_perfect_film": {"its_metals_(and_how_many_O_each_has)": "In at 2.06 Å (5 O), In at 2.22 Å (5 O), In at 2.23 Å (5 O), In at 2.25 Å (6 O)", "Bader_charge_e": -1.26, "electron's_potential_energy_over_the_mean_at_O_eV": -0.26}}, "search": "10 relaxations at neighbouring places, 19 NEBs and 19 saddles", "hops": [{"hop": "the vacancy moves", "saddles_on_the_way": 3, "at_the_highest": "a rearrangement on the way", "film's_change": {"furthest_move": "O by 2.13 Å", "move_over_0.5_Å": "20 O, 9 In and 2 Nb", "bonds_broken": "16 In–O and 2 Nb–O", "bonds_made": "16 In–O and 3 Nb–O"}, "saddle": {"its_unstable_mode_moves_most": "In", "moving_O's_metals": "In at 2.07 Å (6 O), In at 2.09 Å (5 O), In at 2.20 Å (6 O)", "atoms_within_3.5_Å_of_the_moving_O_xyz": "O 0.00 0.00 0.00; In -1.24 1.08 -1.26; In 0.57 -1.76 -0.98; In 0.30 0.01 2.18; O 1.84 -1.52 1.36; In -2.14 -1.75 0.75; O -1.86 -0.39 2.15; O -0.24 -2.80 0.64; O -2.69 -0.65 -0.97; O -0.27 2.15 2.13; O 0.60 0.99 -2.92; O 2.22 -1.16 -2.11; O -2.74 1.95 0.08; O -0.78 -1.94 -2.66; O 2.24 1.18 2.39", "imaginary_wavenumber_cm⁻¹": 28}, "end": {"metals_about_the_emptied_site": "In4"}, "end_over_the_start_eV": {"r²SCAN": 0.37, "HSE06": 0.14, "DD-PBE0": 0.16, "HISS": 0.04, "HSE06, relaxed": 0.12}, "barrier_eV": {"r²SCAN": 0.64, "HSE06": 0.59, "DD-PBE0": 0.59, "HISS": 0.62}, "barrier's_range_across_methods": {"eV": 0.05, "percent_of_their_mean": 9}, "zero-point_change_eV": 0.03, "other_saddles_that_slow_it": [{"over_r²SCAN's_highest_eV": {"r²SCAN": -0.02, "HSE06": 0.15, "DD-PBE0": 0.14, "HISS": 0.27}, "imaginary_wavenumber_cm⁻¹": 77, "zero-point_change_eV": -0.03, "prefactor_THz": {"100 °C": 2.1, "250 °C": 1.9, "400 °C": 1.8}}, {"over_r²SCAN's_highest_eV": {"r²SCAN": -0.07, "HSE06": 0.13, "DD-PBE0": 0.11, "HISS": 0.23}, "imaginary_wavenumber_cm⁻¹": 41, "zero-point_change_eV": -0.05, "prefactor_THz": {"100 °C": 15.0, "250 °C": 13.0, "400 °C": 12.0}}], "rates": {"100 °C": {"prefactor_THz": 0.3, "log10_of_the_rate_per_second": {"r²SCAN": 2.8, "HSE06": 2.3, "DD-PBE0": 2.4, "HISS": 0.3}, "range_in_decades": 2.6}, "250 °C": {"prefactor_THz": 0.34, "log10_of_the_rate_per_second": {"r²SCAN": 5.3, "HSE06": 5.0, "DD-PBE0": 5.1, "HISS": 3.6}, "range_in_decades": 1.7}, "400 °C": {"prefactor_THz": 0.36, "log10_of_the_rate_per_second": {"r²SCAN": 6.7, "HSE06": 6.6, "DD-PBE0": 6.6, "HISS": 5.5}, "range_in_decades": 1.2}}, "notes": ["At the saddle, a run in relaxed HSE06 failed.", "Its rates count the other saddles given too, while the barrier and the prefactor beside them are those of r²SCAN's highest alone. A height over it is from single points at both saddles, as the search left them, with spin tested only at a narrow gap."]}, {"hop": "the vacancy moves", "saddles_on_the_way": 1, "film's_change": {"furthest_move": "O by 1.76 Å", "move_over_0.5_Å": "3 O and 2 In", "bonds_broken": "3 In–O and 1 Nb–O", "bonds_made": "4 In–O"}, "saddle": {"its_unstable_mode_moves_most": "O", "moving_O's_metals": "In at 2.04 Å (6 O), In at 2.06 Å (5 O)", "atoms_within_3.5_Å_of_the_moving_O_xyz": "O 0.00 0.00 0.00; In 0.99 -0.58 -1.68; In -1.90 0.31 -0.73; O -0.81 0.16 -2.78; O -2.77 -0.08 1.10; O 0.20 -2.56 -1.57; In 0.34 -2.95 0.52; In -0.10 2.96 -0.93; O -0.07 0.28 3.14; O -2.12 2.41 -0.68; In -1.73 -0.86 2.68; O 2.53 0.70 -2.04", "imaginary_wavenumber_cm⁻¹": 154}, "end": {"metals_about_the_emptied_site": "In3"}, "end_over_the_start_eV": {"r²SCAN": -0.21, "HSE06": -0.22, "DD-PBE0": -0.22, "HISS": -0.2, "HSE06, relaxed": -0.23}, "barrier_eV": {"r²SCAN": 0.66, "HSE06": 0.73, "DD-PBE0": 0.72, "HISS": 0.83, "HSE06, relaxed": 0.68}, "barrier's_range_across_methods": {"eV": 0.18, "percent_of_their_mean": 24}, "zero-point_change_eV": -0.02, "rates": {"100 °C": {"prefactor_THz": 19.0, "log10_of_the_rate_per_second": {"r²SCAN": 4.4, "HSE06": 3.5, "DD-PBE0": 3.5, "HISS": 2.0, "HSE06, relaxed": 4.0}, "range_in_decades": 2.4}, "250 °C": {"prefactor_THz": 19.0, "log10_of_the_rate_per_second": {"r²SCAN": 6.9, "HSE06": 6.3, "DD-PBE0": 6.3, "HISS": 5.3, "HSE06, relaxed": 6.7}, "range_in_decades": 1.7}, "400 °C": {"prefactor_THz": 19.0, "log10_of_the_rate_per_second": {"r²SCAN": 8.4, "HSE06": 7.8, "DD-PBE0": 7.9, "HISS": 7.0, "HSE06, relaxed": 8.2}, "range_in_decades": 1.3}}}, {"hop": "the vacancy moves", "saddles_on_the_way": 3, "at_the_highest": "a rearrangement on the way", "film's_change": {"furthest_move": "O by 3.65 Å", "move_over_0.5_Å": "8 O and 5 In", "bonds_broken": "12 In–O and 1 Nb–O", "bonds_made": "10 In–O and 1 Nb–O"}, "saddle": {"its_unstable_mode_moves_most": "O", "moving_O's_metals": "In at 2.06 Å (4 O), In at 2.13 Å (5 O), In at 2.16 Å (5 O)", "atoms_within_3.5_Å_of_the_moving_O_xyz": "O 0.00 0.00 0.00; In 0.88 -0.77 1.69; In 1.14 0.05 -1.80; In -2.07 0.63 -0.04; O -2.05 -0.54 -1.79; O 0.47 1.98 -1.91; O 2.70 -0.10 1.24; O -0.58 -0.53 3.05; In -1.18 -2.34 -1.78; In 0.74 3.13 -0.27; O -1.51 -2.90 0.15; O 0.66 -1.93 -2.71; O -2.22 1.57 2.08", "imaginary_wavenumber_cm⁻¹": 48}, "end": {"metals_about_the_emptied_site": "In4"}, "end_over_the_start_eV": {"r²SCAN": 0.32, "HSE06": 0.24, "DD-PBE0": 0.25, "HISS": 0.18, "HSE06, relaxed": 0.22}, "barrier_eV": {"r²SCAN": 0.92, "HSE06": 0.77, "DD-PBE0": 0.78, "HISS": 0.74}, "barrier's_range_across_methods": {"eV": 0.18, "percent_of_their_mean": 23}, "zero-point_change_eV": 0.04, "rates": {"100 °C": {"prefactor_THz": 0.79, "log10_of_the_rate_per_second": {"r²SCAN": -0.5, "HSE06": 1.5, "DD-PBE0": 1.3, "HISS": 1.9}, "range_in_decades": 2.5}, "250 °C": {"prefactor_THz": 1.0, "log10_of_the_rate_per_second": {"r²SCAN": 3.1, "HSE06": 4.6, "DD-PBE0": 4.4, "HISS": 4.9}, "range_in_decades": 1.8}, "400 °C": {"prefactor_THz": 1.1, "log10_of_the_rate_per_second": {"r²SCAN": 5.1, "HSE06": 6.3, "DD-PBE0": 6.2, "HISS": 6.5}, "range_in_decades": 1.4}}, "notes": ["At the saddle, a run in relaxed HSE06 failed."]}]}, {"charge": "0", "start": {"vacant_O_site_in_the_perfect_film": {"its_metals_(and_how_many_O_each_has)": "In at 2.06 Å (5 O), In at 2.22 Å (5 O), In at 2.23 Å (5 O), In at 2.25 Å (6 O)", "Bader_charge_e": -1.26, "electron's_potential_energy_over_the_mean_at_O_eV": -0.26}, "trapped_electrons": {"of_the_highest_filled_level": "In with 3 O has 28% (and gains 0.81 e), In with 4 O has 10% (and gains 0.26 e)", "closest_of_those_metals": "In–In at 2.94 Å, against 3.27 in the perfect film"}}, "search": "11 relaxations at neighbouring places, 18 NEBs and 17 saddles", "ionising": "It can give electrons to the conduction band. In r²SCAN the lowest such way found has its top 0.75 eV over the start. That is only an upper bound, and has no rate, since the band lies well over its true edge at this k-point. That way is lower than any hop that was found at this charge, so in r²SCAN it would probably ionise first.", "hops": [{"hop": "the vacancy moves", "saddles_on_the_way": 3, "film's_change": {"furthest_move": "O by 2.39 Å", "move_over_0.5_Å": "4 O and 3 In", "bonds_broken": "7 In–O", "bonds_made": "7 In–O"}, "saddle": {"its_unstable_mode_moves_most": "O", "moving_O's_metals": "In at 2.03 Å (6 O), In at 2.10 Å (5 O)", "atoms_within_3.5_Å_of_the_moving_O_xyz": "O 0.00 0.00 0.00; In 0.91 -0.84 -1.61; In -1.97 0.13 -0.73; In 0.09 2.57 -0.80; In -0.31 1.94 1.99; O -0.80 -0.09 -2.77; O -2.62 -0.43 1.17; O 0.13 -0.10 3.13; O -0.20 -2.71 -1.87; O 2.71 0.13 -1.88; In -1.57 -1.28 2.72; O -2.62 2.09 -0.78; In 0.52 -3.40 0.52", "imaginary_wavenumber_cm⁻¹": 152}, "end": {"trapped_electrons": {"of_the_highest_filled_level": "In with 4 O has 24% (and gains 0.70 e), In with 5 O has 14% (and gains 0.39 e)", "closest_of_those_metals": "In–In at 2.81 Å, against 3.30 in the perfect film"}, "metals_about_the_emptied_site": "In3"}, "end_over_the_start_eV": {"r²SCAN": -0.6, "HSE06": -0.57, "DD-PBE0": -0.57, "HISS": -0.53}, "barrier_eV": {"r²SCAN": 1.0, "HSE06": 1.14, "DD-PBE0": 1.15, "HISS": 1.49, "HSE06, relaxed": 1.13}, "barrier's_range_across_methods": {"eV": 0.49, "percent_of_their_mean": 42}, "zero-point_change_eV": -0.08, "rates": {"100 °C": {"prefactor_THz": 750.0, "log10_of_the_rate_per_second": {"r²SCAN": 1.4, "HSE06": -0.6, "DD-PBE0": -0.6, "HISS": -5.2, "HSE06, relaxed": -0.4}, "range_in_decades": 6.7}, "250 °C": {"prefactor_THz": 590.0, "log10_of_the_rate_per_second": {"r²SCAN": 5.2, "HSE06": 3.8, "DD-PBE0": 3.7, "HISS": 0.4, "HSE06, relaxed": 3.9}, "range_in_decades": 4.7}, "400 °C": {"prefactor_THz": 540.0, "log10_of_the_rate_per_second": {"r²SCAN": 7.3, "HSE06": 6.2, "DD-PBE0": 6.1, "HISS": 3.6, "HSE06, relaxed": 6.3}, "range_in_decades": 3.7}}, "notes": ["At the end, relaxing in HSE06 led to another structure, with a move of 0.5 Å, so that has no value."]}], "notes": ["The search went on past any minimum in which its electrons stayed on the same two metals, or in the same lone pair of a Sn, Sb or Ge, and counted that as its own site."]}], "note_on_the_runs": "A run of rough relaxations has up to four, with the time of all and the steps of the longest.", "run_times": ["rough r²SCAN relaxations of a search, in our DFT code, 6 runs (159 atoms): 298 to 926 s each on 4 vCPUs (AMD EPYC, Intel Xeon).", "rough r²SCAN bands, with their saddles and descents, in our DFT code, 37 runs (159 atoms): 231 to 4,183 s each on 4 vCPUs (AMD EPYC, AMD EPYC 9755, Intel Xeon).", "r²SCAN saddle search and single point, in our DFT code, 5 runs (159 atoms): 308 to 729 s each on 8 vCPUs (AMD EPYC, Intel Xeon).", "single points in HSE06, DD-PBE0, HISS, with the search for lower states, in our DFT code, 6 runs (159 atoms): 42 to 124 s each on one H100.", "r²SCAN relaxation and single point, in our DFT code, 4 runs (159 atoms): 269 to 986 s each on 8 vCPUs (AMD EPYC, Intel Xeon).", "HSE06 relaxation and single point, in our DFT code, 3 runs (159 atoms): 23 to 27 s each on one H100.", "the whole cell's rough r²SCAN force constants, by finite differences, in our DFT code, 8 runs (159 atoms): 153 to 212 s each on one H100.", "HSE06 saddle search and single point, in our DFT code (159 atoms): 40 s on one H100.", "single points in HSE06, DD-PBE0, HISS, with the search for lower states, in our DFT code, 2 runs (159 atoms): 817 to 1,472 s each on 16 vCPUs (AMD EPYC, Intel Xeon).", "HSE06 relaxation and single point, in our DFT code (159 atoms): 677 s on 16 vCPUs (AMD EPYC).", "HSE06 saddle search and single point, in our DFT code (159 atoms): 864 s on 16 vCPUs (AMD EPYC).", "single points in r²SCAN, HSE06, DD-PBE0, HISS, with the search for lower states, in our DFT code, 3 runs (159 atoms): 45 to 62 s each on one H100."]}